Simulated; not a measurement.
{"formula": "Nb5Se8", "space_group": "P6_3/mmc", "property": "orbital make-up of the electronic states", "method": {"name": "r²SCAN, with Löwdin's projections of the states", "program": "our DFT code", "known_error": "In our tests on 61 crystals, our DFT code and VASP agreed within 0.05 eV on a centre and 1 point on a share nine times in ten, but another choice of orbitals often changes a share by 10 to 60% of itself, and typically moves a centre by 0.1 eV, or by 0.3 for an early metal's d and 0.7 for a metal's p."}, "notes": ["Our DFT code projects the states on free atoms' orbitals, made orthogonal by Löwdin's method, and our own script averages over energy, so counts and shares are approximate.", "A shell's centre is the mean energy of the middle 80% of its filled states, over all its element's atoms, and its marks are the means around their 10% and 90% points. Its count includes its share of the bonds, so a formally empty shell has one too.", "Energies are from the Fermi level, and states are counted down to −17 eV. A shell may have gaps between its marks, so its centre is a mean and needn't be a level. Weight in a distant band can pull a mark far out, and the centre too.", "Densities of states are of both spins, and are converged to about 5%, except beside narrow peaks and in dips. Those at the Fermi level are averaged over about 0.1 eV, so beside a steep edge they take in its tail.", "The rest of the states lies in shells that aren't named, such as most elements' outer s, or in no orbital, as between the atoms. Most metals' empty p shells aren't projected on, so their neighbours' counts and shares take in part of that weight.", "These states are calculated without spin–orbit coupling, which would split Se 4p.", "The remaining notes are on the crystal's structure and ground state.", "r²SCAN can give a metal moments that are too large, or that the real one lacks, and can choose the wrong order."], "structure": {"cell": {"a": 6.977, "c": 13.227}, "sites": [["Nb", "2a", 0, 0, 0], ["Nb", "2b", 0, 0, 0.25], ["Nb", "6h", 0.4931, 0.9862, 0.25], ["Se", "4f", "1/3", "2/3", 0.121], ["Se", "12k", 0.1682, 0.3364, 0.6251]], "relaxed_in": "r²SCAN", "starting_structure": "a guess, made by putting other elements into another crystal's structure, and relaxing or resizing it with learned potentials"}, "values": {"filled_shells": {"Nb 4d": {"electrons_per_atom": 4.2, "centre_eV": -2.68, "lower_mark_eV": null, "upper_mark_eV": -0.4}, "Se 4p": {"electrons_per_atom": 4.3, "centre_eV": -3.62, "lower_mark_eV": -5.5, "upper_mark_eV": -1.8}}, "states_at_the_fermi_level_per_eV_per_atom": 0.34, "mean_states_per_eV_per_atom_in_ranges_from_the_fermi_level": {"−1.5 to 0 eV": 0.47, "−0.3 to 0 eV": 0.53, "0 to 0.3 eV": 0.23, "0 to 1.5 eV": 0.26}, "shares_at_the_fermi_level_percent": {"Nb 4d": 77, "Se 4p": 18, "the rest": 4}, "states_at_the_fermi_level_per_eV_per_atom_of_its_element": {"Nb 4d": 0.68, "Se 4p": 0.1}}, "ground_state": {"method": "r²SCAN", "program": "our DFT code", "energy_above_hull_meV_per_atom": 0, "magnetic_order": "ferromagnetic"}, "notes_on_the_results": {"notes": ["Part of Nb 4d lies far down, among the s bands, which pull its lower mark down to −7.9 eV, so that isn't given as a value.", "Within 1.5 eV of the Fermi level the density of states, per eV and atom and averaged over about 0.1 eV, is highest (0.93) at −0.70 eV. It stays above half of that from −0.93 to −0.08 eV. Within 1.5 eV of the Fermi level it is lowest (0.008) at +0.55 eV."]}, "run_times": {"this_property": ["Our DFT code, r²SCAN single point with density of states (26 atoms, 108 k-points, 605-point k-mesh for the density of states, spin-polarised): 4.4 min on 16 vCPUs (AMD EPYC)."]}}